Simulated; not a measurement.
{"series": "The size of an interstitial Ga in crystals with a gap, at the charge +2", "what_changes": "the host", "about": "These values are gathered from the members' own records, and the series may have further members that aren't given here. A pair of members is compared in the methods that have both. The methods disagree on it if two put it in opposite orders, each by more than any stated margin, and it's otherwise too close to tell if one is within that margin. Signs are counted likewise. A percentage is null where the mean size is within the margin. Agreement between methods doesn't show that they're right.", "quantities": [{"quantity": "the relaxation volume with the Fermi level tied to the conduction band's edge, in Å³", "methods_and_checks": ["Plane-wave PAW DFT, from supercells' stresses, with each method on its own lattice. Against measurements, and as a share of their mean size, HSE06 missed the volumes of 12 dopants in Si, Ge, GaAs and diamond by 20% on average, the pressure shifts of 16 levels in Si, Ge, GaAs and InP by 19%, and the traceless dipoles of 6 defects in Si and diamond by 26%, with every clear sign right. Most of those levels' shifts are largely the band's own. No other host was checked, and so no oxide or nitride."], "members": [{"member": "wurtzite GaN", "HSE06": 30.3, "DD-r²SCAN": 29.5, "r²SCAN": 30.1}, {"member": "zinc-blende GaP", "HSE06": 16.0, "DD-r²SCAN": 16.1, "r²SCAN": 16.3}], "agreement": {"margin": 0.7, "all methods": {"on_each_member's_sign": {"agree": 2, "disagree": 0}, "on_each_pair's_order": {"agree": 1, "disagree": 0}}, "DD-r²SCAN against HSE06": {"on_each_member's_sign": {"agree": 2, "disagree": 0}, "on_each_pair's_order": {"agree": 1, "disagree": 0}, "mean_difference": -0.35, "mean_absolute_difference_as_percent_of_the_mean_size": 1.9, "mean_absolute_difference_in_changes_between_members_as_percent_of_their_mean_size": 6.3}, "r²SCAN against HSE06": {"on_each_member's_sign": {"agree": 2, "disagree": 0}, "on_each_pair's_order": {"agree": 1, "disagree": 0}, "mean_difference": 0.05, "mean_absolute_difference_as_percent_of_the_mean_size": 1.1, "mean_absolute_difference_in_changes_between_members_as_percent_of_their_mean_size": 3.5}}}]}